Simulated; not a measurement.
{"film": "amorphous In–Ga oxide (In:Ga = 2:1)", "defect": "an added H₂ molecule", "series": "H₂ molecules in amorphous In–Ga oxide (In:Ga = 2:1), from site to site", "method": "Plane-wave PAW DFT in our DFT code, at the one k-point (¼, ¼, ¼) and at the film's own fixed lattice. r²SCAN found the structures, with the middle of a smooth cutoff at 330 eV in the searches and then at 540 eV. HSE06, DD-PBE0 and HISS are single points at those structures, at 510 eV. DD-PBE0 has 1/ε∞ = 0.259 of exact exchange, by the film's calculated ε∞, and HISS is a double range-separated hybrid. An even number of electrons was relaxed without spin, and then tested for a lower magnetic state in r²SCAN, but in the hybrids only at saddles with a narrow gap. \"HSE06, relaxed\" is no single point, but has each structure converged again in HSE06. At each charge DFT relaxed starting structures about the site, and for a full shell that stayed there a learned potential proposed more. The lowest form at the site was taken, which needn't be the lowest in the cell. Where hops were searched, it then settled, step by step, into any lower minimum that it reaches with its electrons kept, either over less than 0.2 eV or, if that minimum is no hop away, by a way no higher than its lowest hop. Values are for the settled form unless they say otherwise. Only intact H₂ was searched, and a split pair may lie lower. Its turning is treated as a harmonic vibration, which is crude in a wide void. A hop moves an O or H by over 1.5 Å to another site, or changes what an H is bonded to. It keeps any trapped electrons at every minimum and saddle on its way, and in r²SCAN has a barrier back of at least 0.15 eV. Its barrier is r²SCAN's highest saddle over the start, with no zero-point energy or correction for images. Where it has several, those within 0.1 eV of that one were tested too, and some lower ones, as where its prefactor is large. Its rate adds the waiting time over any of them that lengthens the wait by a quarter or more in some method. An untested one may still be the slowest. A rate is along that one way, and counts no time in any minimum but the start. A hop's end may fall further. A single hop may be undone, so these aren't the activation energies of diffusion. Climbing-image nudged elastic bands (NEBs) ran towards the likeliest neighbouring minima. A saddle was sought at each hump, and any that converged was relaxed down both sides, until saddles, or NEBs with no hump, joined the two ends, or a few rounds had run. The lowest hops found are given, with each sort of end in turn. Rates are from harmonic transition-state theory with quantum modes and no thermal expansion, times Skodje and Truhlar's tunnelling factor for a parabolic barrier. A prefactor is one saddle's rate divided by exp(−barrier/kT), so it includes the zero-point energy, which the barrier leaves out. Every method's rate has r²SCAN's prefactor, in which any other mode within 15 cm⁻¹ of zero counts as 15. The modes are the whole cell's, at the lower cutoff. Structures and charges are r²SCAN's. In, Ga and Zn count as bonded to O within 2.65, 2.35 and 2.5 Å, and to H within 2.45, 2.2 and 2.25. A bond to O is broken or made if it passes that by 0.15 Å on both sides. Coordinates are in Å from the O, the vacant site, the H or the middle of two H.", "film's_making": "The film is modelled by 8 cubic, periodic and stoichiometric cells of 180 atoms, with no surface and no hydrogen of their own. A learned potential cooled each from a melt, at 10 K/ps from 1,900 to 700 K, at no pressure. r²SCAN relaxed the cells to zero pressure, though a cube keeps a shear stress of about 1 GPa, and aged them: it put a vacancy (neutral, and +2) or a proton at each O, or a hydride beside each metal atom, relaxed, undid that and relaxed again, and kept any form that was over 0.04 eV lower with no O–O or metal–metal bond. A wider search can still find lower ones. A sputtered or ALD film isn't made so, and its structure may differ.", "known_errors": "At 34 sites r²SCAN's search was repeated with twice the effort and another seed. Of their 50 lowest barriers, 37 stayed within 0.05 eV. The rest moved by a median of 24%, and three several-fold, mostly as the defect began in another form. At the full cutoff and with opposite finite differences, 12 hops' r²SCAN prefactors moved by 0.08 of a decade (root mean square; 20%), but the harmonic approximation itself wasn't tested. Converged again in cells eight times as large, in r²SCAN at the lower cutoff, 61 barriers moved by 0.10 eV (root mean square; 12% of their mean), and most where the defect rearranges the film widely. Nine more had saddles whose filled level lay over r²SCAN's conduction edge or within 0.3 eV of it, and at least four of those ionised. Even with their electrons kept at the defect, the nine fell by 25% on average (17% in HSE06 at those structures), and two by over 75%. At the same structures, 31 r²SCAN barriers differed in VASP by 0.05 eV (root mean square; 6%). Against the RPA at the same structures, 36 barriers of defects with H were on average 12% lower in r²SCAN, and 7 to 8% in HSE06 and DD-PBE0, while HISS's scattered by 12%. For 24 of bare vacancies, the root mean square difference was 5% in HSE06 and DD-PBE0, 10% in r²SCAN and 14% in HISS.", "lab_check": "We found no measured barrier or rate that is known to be this defect's, so these values are unchecked. Models of films' anneals and transistors' drift that were built on like calculations have missed their tests against measurements.", "cell": {"atoms": "In48 Ga24 O108", "side_Å": 13.11, "film's_density_g/cm³": 6.44}, "site": "cell 8, site 120, an O that was chosen beside its cell's widest void", "charges": [{"charge": "0", "start": {"hydrogen_is": "H₂", "hydrogen": [{"nearest_O_Å": 2.14, "other_H_Å": 0.745, "Bader_charge_e": 0.07}, {"nearest_O_Å": 2.413, "other_H_Å": 0.745, "Bader_charge_e": -0.09}]}, "search": "33 relaxations at neighbouring places, 27 NEBs and 33 saddles", "ionising": "It can give electrons to the conduction band, as it becomes two hydroxyls. In r²SCAN the lowest such way found has its top 2.59 eV over the start. That is only an upper bound, and has no rate, since the band lies well over its true edge at this k-point.", "hops": [{"hop": "from H₂ to one H on metal and a hydroxyl", "saddles_on_the_way": 1, "H_moves_Å": [1.94, 0.45], "film's_change": {"furthest_move": "O by 1.34 Å", "move_over_0.5_Å": "3 O", "bonds_broken": "3 In–O", "bonds_made": "1 In–O and 1 Ga–O"}, "saddle": {"its_unstable_mode_moves_most": "H", "hydrogen": [{"nearest_O_Å": 2.162, "its_metals": "In at 1.97 Å (6 O)", "other_H_Å": 0.985, "Bader_charge_e": -0.42}, {"nearest_O_Å": 1.179, "next_O_Å": 2.4, "between_those_O_Å": 2.8, "nearest_O's_metals": "Ga at 1.86 Å (6 O), In at 2.15 Å (6 O), In at 2.20 Å (7 O)", "other_H_Å": 0.985, "Bader_charge_e": 0.43}], "atoms_within_3.5_Å_of_the_moving_H_xyz": "H 0.00 0.00 0.00; H 0.78 -0.02 -0.60; O -0.95 -0.07 0.70; O -0.60 2.02 -1.14; Ga -0.30 0.59 2.32; In 1.48 1.81 -0.66; In -1.54 -1.89 -0.29; O 1.17 1.63 1.50; O -2.30 -0.25 -1.47; In -2.25 1.58 0.05; O 0.03 -2.35 -1.84; O 0.79 -0.94 2.81; O -0.34 -2.94 1.02; O 2.65 0.13 -1.78; O 2.44 -2.20 -0.03; In -1.32 1.05 -2.90; O -1.53 2.20 2.04", "imaginary_wavenumber_cm⁻¹": 403}, "end": {"hydrogen_is": "one H on metal and a hydroxyl", "hydrogen": [{"nearest_O_Å": 2.334, "its_metals": "In at 1.90 Å (6 O), In at 2.01 Å (5 O)", "other_H_Å": 1.646, "Bader_charge_e": -0.48}, {"nearest_O_Å": 0.975, "next_O_Å": 2.25, "between_those_O_Å": 2.73, "nearest_O's_metals": "Ga at 1.89 Å (6 O), In at 2.19 Å (6 O), In at 2.35 Å (7 O)", "other_H_Å": 1.646, "Bader_charge_e": 0.57}]}, "end_over_the_start_eV": {"r²SCAN": 1.01, "HSE06": 0.91, "DD-PBE0": 0.92, "HISS": 1.0, "HSE06, relaxed": 0.91}, "barrier_eV": {"r²SCAN": 1.17, "HSE06": 1.09, "DD-PBE0": 1.1, "HISS": 1.15, "HSE06, relaxed": 1.1}, "barrier's_range_across_methods": {"eV": 0.08, "percent_of_their_mean": 7}, "zero-point_change_eV": -0.03, "rates": {"100 °C": {"prefactor_THz": 23.0, "log10_of_the_rate_per_second": {"r²SCAN": -2.4, "HSE06": -1.3, "DD-PBE0": -1.5, "HISS": -2.1, "HSE06, relaxed": -1.5}, "range_in_decades": 1.0, "H's_rate_over_D's": 2.0}, "250 °C": {"prefactor_THz": 15.0, "log10_of_the_rate_per_second": {"r²SCAN": 1.9, "HSE06": 2.7, "DD-PBE0": 2.6, "HISS": 2.1, "HSE06, relaxed": 2.5}, "range_in_decades": 0.7, "H's_rate_over_D's": 1.9}, "400 °C": {"prefactor_THz": 10.0, "log10_of_the_rate_per_second": {"r²SCAN": 4.3, "HSE06": 4.9, "DD-PBE0": 4.8, "HISS": 4.4, "HSE06, relaxed": 4.8}, "range_in_decades": 0.6, "H's_rate_over_D's": 1.7}}}, {"hop": "H₂ moves to another place", "saddles_on_the_way": 1, "H_moves_Å": [5.35, 5.11], "film's_change": {"furthest_move": "O by 0.35 Å"}, "saddle": {"its_unstable_mode_moves_most": "H", "hydrogen": [{"nearest_O_Å": 2.211, "its_metals": "Ga at 2.14 Å (4 O), In at 2.16 Å (5 O)", "other_H_Å": 0.767, "Bader_charge_e": -0.18}, {"nearest_O_Å": 1.641, "its_metals": "In at 2.28 Å (5 O), In at 2.43 Å (6 O)", "other_H_Å": 0.767, "Bader_charge_e": 0.15}], "atoms_within_3.5_Å_of_the_moving_H_xyz": "H 0.00 0.00 0.00; H -0.10 0.45 -0.62; Ga -0.70 -1.48 1.38; In 1.81 -0.76 -0.91; O 0.76 -2.03 0.41; O -1.74 0.14 1.43; O -0.66 1.57 -1.67; O 2.18 1.04 0.13; In -2.13 1.62 0.03; O 0.76 -1.36 -2.63; O 0.18 2.07 2.30; O 0.11 -0.99 2.98; O -2.24 -2.19 0.67; Ga -1.53 0.45 -2.86; In 2.08 1.28 2.21; O -3.12 0.43 -1.50", "imaginary_wavenumber_cm⁻¹": 167}, "end": {"hydrogen_is": "H₂", "hydrogen": [{"nearest_O_Å": 1.961, "its_metals": "In at 2.35 Å (5 O)", "other_H_Å": 0.754, "Bader_charge_e": 0.08}, {"nearest_O_Å": 2.307, "its_metals": "In at 2.22 Å (5 O)", "other_H_Å": 0.754, "Bader_charge_e": -0.09}]}, "end_over_the_start_eV": {"r²SCAN": 0.28, "HSE06": 0.23, "DD-PBE0": 0.23, "HISS": 0.18, "HSE06, relaxed": 0.23}, "barrier_eV": {"r²SCAN": 1.41, "HSE06": 1.22, "DD-PBE0": 1.21, "HISS": 1.01, "HSE06, relaxed": 1.21}, "barrier's_range_across_methods": {"eV": 0.39, "percent_of_their_mean": 32}, "zero-point_change_eV": 0.08, "rates": {"100 °C": {"prefactor_THz": 0.44, "log10_of_the_rate_per_second": {"r²SCAN": -7.4, "HSE06": -4.8, "DD-PBE0": -4.7, "HISS": -2.1, "HSE06, relaxed": -4.7}, "range_in_decades": 5.3, "H's_rate_over_D's": 1.2}, "250 °C": {"prefactor_THz": 0.66, "log10_of_the_rate_per_second": {"r²SCAN": -1.7, "HSE06": 0.1, "DD-PBE0": 0.2, "HISS": 2.0, "HSE06, relaxed": 0.2}, "range_in_decades": 3.8, "H's_rate_over_D's": 1.2}, "400 °C": {"prefactor_THz": 0.78, "log10_of_the_rate_per_second": {"r²SCAN": 1.4, "HSE06": 2.8, "DD-PBE0": 2.8, "HISS": 4.3, "HSE06, relaxed": 2.8}, "range_in_decades": 2.9, "H's_rate_over_D's": 1.3}}}, {"hop": "from H₂ to one H on metal and a hydroxyl", "saddles_on_the_way": 1, "H_moves_Å": [2.08, 1.51], "film's_change": {"furthest_move": "Ga by 0.56 Å", "move_over_0.5_Å": "1 Ga, 1 In and 1 O", "bonds_broken": "4 In–O and 1 Ga–O", "bonds_made": "2 In–O and 1 Ga–O"}, "saddle": {"its_unstable_mode_moves_most": "H", "hydrogen": [{"nearest_O_Å": 1.14, "next_O_Å": 1.35, "between_those_O_Å": 2.47, "nearest_O's_metals": "Ga at 1.96 Å (4 O), In at 2.22 Å (5 O), In at 2.26 Å (6 O)", "other_H_Å": 3.169, "Bader_charge_e": 0.62}, {"nearest_O_Å": 2.376, "its_metals": "In at 1.97 Å (6 O), In at 2.08 Å (5 O)", "other_H_Å": 3.169, "Bader_charge_e": -0.49}], "atoms_within_3.5_Å_of_the_moving_H_xyz": "H 0.00 0.00 0.00; O 1.07 0.18 -0.36; O -1.19 -0.48 0.41; In 0.76 -1.56 -1.76; In 1.74 0.33 1.75; O -1.03 -0.21 -2.29; O -0.14 1.22 2.28; In -2.52 0.62 -0.81; Ga -1.34 -2.39 0.63; Ga 2.38 1.50 -0.95; O -0.08 -2.98 -0.52; O 1.97 -1.74 1.57; In -1.78 -0.18 2.52; H -1.02 2.18 -2.06; O -0.80 -2.18 2.38; O -2.41 2.21 0.68; Ga -1.02 2.77 1.65", "imaginary_wavenumber_cm⁻¹": 643}, "end": {"hydrogen_is": "one H on metal and a hydroxyl", "hydrogen": [{"nearest_O_Å": 0.976, "next_O_Å": 1.95, "between_those_O_Å": 2.9, "nearest_O's_metals": "Ga at 2.14 Å (5 O), In at 2.14 Å (6 O), In at 2.21 Å (6 O)", "other_H_Å": 3.626, "Bader_charge_e": 0.59}, {"nearest_O_Å": 2.333, "its_metals": "In at 1.93 Å (6 O), In at 2.04 Å (5 O)", "other_H_Å": 3.626, "Bader_charge_e": -0.48}]}, "end_over_the_start_eV": {"r²SCAN": 0.9, "HSE06": 0.74, "DD-PBE0": 0.74, "HISS": 0.71, "HSE06, relaxed": 0.74}, "barrier_eV": {"r²SCAN": 1.44, "HSE06": 1.31, "DD-PBE0": 1.31, "HISS": 1.35, "HSE06, relaxed": 1.3}, "barrier's_range_across_methods": {"eV": 0.14, "percent_of_their_mean": 10}, "zero-point_change_eV": -0.05, "rates": {"100 °C": {"prefactor_THz": 870.0, "log10_of_the_rate_per_second": {"r²SCAN": -4.5, "HSE06": -2.7, "DD-PBE0": -2.8, "HISS": -3.3, "HSE06, relaxed": -2.7}, "range_in_decades": 1.8, "H's_rate_over_D's": 3.0}, "250 °C": {"prefactor_THz": 440.0, "log10_of_the_rate_per_second": {"r²SCAN": 0.8, "HSE06": 2.0, "DD-PBE0": 2.0, "HISS": 1.7, "HSE06, relaxed": 2.1}, "range_in_decades": 1.3, "H's_rate_over_D's": 2.5}, "400 °C": {"prefactor_THz": 290.0, "log10_of_the_rate_per_second": {"r²SCAN": 3.7, "HSE06": 4.7, "DD-PBE0": 4.6, "HISS": 4.4, "HSE06, relaxed": 4.7}, "range_in_decades": 1.0, "H's_rate_over_D's": 2.2}}}]}], "note_on_the_runs": "A run of rough relaxations has up to four, with the time of all and the steps of the longest.", "run_times": ["rough r²SCAN relaxations of a search, in our DFT code, 9 runs (182 atoms): 146 to 667 s each on 8 vCPUs (AMD EPYC).", "rough r²SCAN bands, with their saddles and descents, in our DFT code, 27 runs (182 atoms): 236 to 3,804 s each on 8 vCPUs (AMD EPYC, Intel Xeon).", "r²SCAN saddle search and single point, in our DFT code, 4 runs (182 atoms): 212 to 486 s each on 8 vCPUs (AMD EPYC).", "single points in HSE06, DD-PBE0, HISS, with the search for lower states, in our DFT code, 6 runs (182 atoms): 38 to 45 s each on one H200.", "HSE06 saddle search and single point, in our DFT code, 3 runs (182 atoms): 29 to 30 s each on one H200.", "r²SCAN relaxation and single point, in our DFT code, 3 runs (182 atoms): 234 to 307 s each on 8 vCPUs (AMD EPYC).", "HSE06 relaxation and single point, in our DFT code, 3 runs (182 atoms): 21 to 24 s each on one H200.", "the whole cell's rough r²SCAN force constants, by finite differences, in our DFT code, 4 runs (182 atoms): 195 to 205 s each on one H200."]}